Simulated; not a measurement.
{"material": "P-3m1 MgAl₂C₂(0001) on Pnma SrY₂O₄(100)", "family": "junctions of semiconductors and insulators", "design": {"substrate": "SrY2O4", "film": "MgAl2C2", "fit": 1}, "method": "One abrupt interface between two stoichiometric slabs in vacuum, at 0 K, with the film strained to the substrate. Indices are on the axes of each space group's standard setting. Each crystal was relaxed beforehand in r²SCAN+rVV10 in VASP. The learned potential PET-MAD ranked its faces and endings, and with D3 chose the arrangement, and but for magnetic metals and some other magnets set the film's thinning and inner displacements and each slab's far face, which DFT holds as they are. r²SCAN+rVV10 in our DFT code (PAW, 480 eV, dipole correction) relaxed up to 6 Å on each side of the interface, and the same atoms of each slab alone, for up to three pairs of endings. The values are those of the pair with the highest work of separation less the cost of its two cuts, which is the potential's less what the bare slabs gain in DFT. Band edges are those of the unstrained bulk crystals in HSE06, plus any spin–orbit shift from r²SCAN in VASP, lined up by the atoms' potentials in each slab's middle, and followed to the interface along any field there.", "check_against_measurements": {"summary": "The valence offsets were compared with published measurements on 103 pairs, whatever face was measured, and the conduction offsets on 40, many of them derived from measured gaps. They were 0.91 and 0.93 eV off (root mean square). Half of the valence offsets were within 0.38 eV, but 19 missed by over 1 eV, and the worst by 3.9 eV. Sorted afterwards, those with a face that is said to be made neutral by a partly filled plane, or with a warning of a field, did no better than predicting no change, and those with a gap of over 6 eV were about 1.2 eV off. The work and the dipole are unchecked. About a fifth of the library was added after this comparison: most of its magnets, ordered alloys and semimetals, every crystal of over 24 atoms, and those with Pr, Nd or a noble gas.", "properties": {"valence offset": {"bar": "missed, with a mean error in a change of 0.92 eV, against a bar of 0.35 and 1.76 for predicting no change", "least_change_taken_as_resolved": "0.95 eV"}, "conduction offset": {"bar": "missed, with a mean error in a change of 0.70 eV, against a bar of 0.35 and 1.42 for predicting no change", "least_change_taken_as_resolved": "0.95 eV"}}}, "warnings": ["Only those faces of SrY₂O₄ that have small cells were tried, so it may have one of lower energy.", "Nothing tests how far the two crystals would react in time, or whether this interface could be grown. Other faces, endings or oxygen contents can give very different values."], "caution": "Some of these results are doubtful; see the notes after them.", "substrate": {"formula": "SrY2O4", "space_group": "Pnma", "lattice_lengths_A": [10.03, 3.404, 11.889], "face": "(100)", "cells_in_the_ending": 1, "outer_planes_before_relaxing": "Sr, O at 0.4 Å, O at 1.2 Å, Y₂O at 1.7 Å (the cut goes through a plane of Sr₂, and leaves it partly filled, with Sr)", "on_the_relaxed_bare_face": "each element's outermost atom lies at a depth of 0.0 Å for Sr, 0.2 Å for O and 1.4 Å for Y", "hse06_gap_eV": 5.3, "r2scan_rvv10_gap_without_spin_orbit_coupling_eV": 4.25, "spin_orbit_coupling_included": true, "bare_ionisation_energy_eV": 5.04, "bare_electron_affinity_eV": -0.26}, "film": {"formula": "MgAl2C2", "space_group": "P-3m1", "lattice_lengths_A": [3.366, 3.366, 5.76], "face": "(0001)", "cells_in_the_ending": 1, "outer_planes_before_relaxing": "Al, C at 0.5 Å, Mg at 2.0 Å", "on_the_relaxed_bare_face": "each element's outermost atom lies at a depth of 0.0 Å for Al, 0.4 Å for C and 2.0 Å for Mg", "note": "The lattice lengths are the unstrained crystal's, and the bare levels the strained film's.", "hse06_gap_eV": 2.53, "r2scan_rvv10_gap_without_spin_orbit_coupling_eV": 2.13, "spin_orbit_coupling_included": false, "bare_ionisation_energy_eV": 4.51, "bare_electron_affinity_eV": 1.99}, "fit": "4 cells of MgAl₂C₂(0001) on 1 of SrY₂O₄(100), with [11-20] along [010], in 40.5 Å² and 136 atoms; the film is strained by +1.9% and +1.1% in the plane and −0.5% along its normal", "values": {"valence_offset_eV": 2.21, "conduction_offset_eV": -0.56, "work_of_separation_J_per_m2": 1.02, "shortest_distance_across_A": 1.83, "interface_dipole_eV": 1.68, "alignment": "straddling (type I), with the lower conduction edge in MgAl₂C₂ and the higher valence edge in MgAl₂C₂"}, "standard_errors": {}, "definitions": {"valence_offset_eV": "The film's valence edge less the substrate's.", "conduction_offset_eV": "The film's conduction edge less the substrate's.", "work_of_separation_J_per_m2": "The energy to part the interface into two relaxed slabs, with the film still strained.", "shortest_distance_across_A": "The shortest distance between an atom of the substrate and one of the film.", "interface_dipole_eV": "How far joining raises the film's levels against the substrate's, from where a common vacuum level puts them."}, "search": ["the learned potential PET-MAD, with D3's dispersion, relaxed 32 placings, and has a work of separation of 0.97 J/m² for this one", "SrY₂O₄ ends, before relaxing and in one cell of its face, in Sr, O at 0.4 Å, O at 1.2 Å, Y₂O at 1.7 Å (the cut goes through a plane of Sr₂, and leaves it partly filled, with Sr)", "MgAl₂C₂ ends, before relaxing and in one cell of its face, in Al, C at 0.5 Å, Mg at 2.0 Å"], "other_endings": [], "bonding": "shortest distance across 1.83 Å (Al–O, the film's atom first); contacts within 1.17 times their covalent radii and 0.7 Å of both atoms' shortest: Al–O 2.5 per nm² at 1.83 Å, Al–Sr 2.5 per nm² at 2.84 Å, C–Sr 4.9 per nm² at 3.05 Å", "structure": {"cell_A": [[3.404, 0.0, 0.0], [0.0, 11.888, 0.0], [0.0, 0.0, 56.0]], "symbols": "Sr O O Y Y O O O O Y Y O O Sr Sr O O Y Y O O O O Y Y O O Sr Sr O O Y Y O O O O Y Y O O Sr Sr O O Y Y O O O O Y Y O O Sr Al C Mg C Al Al C Mg C Al Al C Mg C Al Al C Mg C Al Al C Mg C Al Al C Mg C Al Al C Mg C Al Al C Mg C Al Al C Mg C Al Al C Mg C Al Al C Mg C Al Al C Mg C Al Al C Mg C Al Al C Mg C Al Al C Mg C Al Al C Mg C Al", "substrate_atoms": 56, "positions_from_the_learned_potential_A": [[2.56, 1.92, 6.61], [0.85, 3.63, 6.85], [0.85, 0.22, 7.51], [2.55, 4.66, 8.07], [2.55, 10.6, 8.23], [2.55, 6.8, 8.22], [0.85, 9.46, 8.85], [2.55, 2.53, 9.05], [0.85, 4.97, 9.64], [0.85, 1.36, 9.7], [0.85, 7.28, 9.51], [2.55, 11.65, 10.12], [2.55, 8.06, 11.02], [0.85, 10.02, 11.4], [2.55, 4.23, 11.39], [0.85, 2.06, 11.79], [0.85, 5.71, 12.64], [2.55, 1.33, 13.13], [2.55, 7.26, 13.13], [2.55, 10.97, 13.15], [0.85, 8.52, 13.76], [2.55, 3.37, 14.05], [0.85, 0.92, 14.66], [0.85, 4.63, 14.68], [0.85, 10.56, 14.68], [2.55, 6.18, 15.17], [2.55, 9.8, 16.03], [0.85, 7.73, 16.39], [2.55, 1.78, 16.44], [0.85, 3.86, 16.8], [0.85, 0.23, 17.65], [2.55, 4.62, 18.14], [2.55, 10.57, 18.15], [2.55, 6.87, 18.17], [0.85, 9.32, 18.77], [2.55, 2.57, 19.07], [0.85, 5.02, 19.67], [0.85, 1.31, 19.69], [0.85, 7.27, 19.7], [2.55, 11.66, 20.19], [2.55, 8.05, 21.02], [0.85, 10.18, 21.41], [2.55, 4.1, 21.42], [0.85, 2.09, 21.85], [0.85, 5.72, 22.68], [2.56, 1.39, 23.34], [2.55, 7.28, 23.06], [2.55, 10.97, 23.24], [0.85, 8.54, 23.74], [2.55, 3.53, 23.99], [0.85, 0.91, 24.7], [0.85, 4.66, 24.65], [0.85, 10.67, 24.73], [2.55, 6.2, 25.15], [2.55, 9.73, 26.09], [0.85, 7.78, 26.05], [2.56, 7.6, 49.39], [0.86, 6.6, 48.98], [0.86, 8.6, 47.38], [2.56, 7.63, 45.83], [0.85, 6.63, 45.38], [2.55, 7.63, 43.66], [0.85, 6.64, 43.2], [0.85, 8.62, 41.65], [2.55, 7.63, 40.1], [0.85, 6.64, 39.64], [2.55, 7.63, 37.93], [0.85, 6.64, 37.47], [0.85, 8.62, 35.92], [2.55, 7.63, 34.37], [0.85, 6.64, 33.91], [2.55, 7.66, 32.13], [0.85, 6.59, 31.73], [0.85, 8.94, 30.03], [2.56, 7.73, 28.58], [0.85, 6.66, 28.62], [0.86, 4.63, 49.39], [2.56, 3.63, 48.98], [2.56, 5.63, 47.38], [0.85, 4.66, 45.83], [2.56, 3.66, 45.38], [0.85, 4.66, 43.66], [2.56, 3.66, 43.2], [2.55, 5.65, 41.65], [0.85, 4.66, 40.1], [2.56, 3.66, 39.64], [0.85, 4.66, 37.93], [2.56, 3.66, 37.47], [2.55, 5.65, 35.92], [0.85, 4.66, 34.37], [2.56, 3.66, 33.91], [0.85, 4.63, 32.25], [2.55, 3.66, 31.76], [2.56, 5.52, 30.37], [0.85, 4.68, 28.66], [2.55, 3.72, 28.23], [2.56, 1.65, 49.39], [0.86, 0.66, 48.98], [0.86, 2.66, 47.38], [2.56, 1.68, 45.83], [0.85, 0.69, 45.38], [2.55, 1.68, 43.66], [0.85, 0.69, 43.2], [0.85, 2.67, 41.65], [2.55, 1.69, 40.1], [0.85, 0.69, 39.64], [2.55, 1.68, 37.93], [0.85, 0.69, 37.47], [0.85, 2.67, 35.92], [2.55, 1.69, 34.37], [0.85, 0.69, 33.91], [2.55, 1.68, 32.2], [0.85, 0.72, 31.74], [0.85, 2.65, 30.2], [2.55, 1.77, 28.56], [0.85, 0.81, 28.1], [0.86, 10.57, 49.39], [2.56, 9.58, 48.98], [2.56, 11.58, 47.38], [0.85, 10.6, 45.83], [2.56, 9.6, 45.38], [0.85, 10.6, 43.66], [2.56, 9.61, 43.2], [2.55, 11.59, 41.65], [0.85, 10.6, 40.1], [2.56, 9.61, 39.64], [0.85, 10.6, 37.93], [2.56, 9.61, 37.47], [2.55, 11.59, 35.92], [0.85, 10.6, 34.37], [2.56, 9.61, 33.91], [0.85, 10.63, 32.19], [2.55, 9.64, 31.72], [2.55, 11.63, 30.1], [0.85, 10.76, 28.57], [2.55, 9.87, 27.9]], "relaxed_positions_A": [[2.56, 1.92, 6.61], [0.85, 3.63, 6.85], [0.85, 0.22, 7.51], [2.55, 4.66, 8.07], [2.55, 10.6, 8.23], [2.55, 6.8, 8.22], [0.85, 9.46, 8.85], [2.55, 2.53, 9.05], [0.85, 4.97, 9.64], [0.85, 1.36, 9.7], [0.85, 7.28, 9.51], [2.55, 11.65, 10.12], [2.55, 8.06, 11.02], [0.85, 10.02, 11.4], [2.55, 4.23, 11.39], [0.85, 2.06, 11.79], [0.85, 5.71, 12.64], [2.55, 1.33, 13.13], [2.55, 7.26, 13.13], [2.55, 10.97, 13.15], [0.85, 8.52, 13.76], [2.55, 3.37, 14.05], [0.85, 0.92, 14.66], [0.85, 4.63, 14.68], [0.85, 10.56, 14.68], [2.55, 6.18, 15.17], [2.55, 9.8, 16.03], [0.85, 7.73, 16.39], [2.55, 1.78, 16.44], [0.85, 3.86, 16.8], [0.85, 0.23, 17.65], [2.55, 4.62, 18.14], [2.55, 10.57, 18.15], [2.55, 6.87, 18.17], [0.85, 9.32, 18.77], [2.55, 2.57, 19.07], [0.85, 5.02, 19.67], [0.85, 1.31, 19.69], [0.85, 7.27, 19.7], [2.55, 11.66, 20.19], [2.55, 8.06, 21.01], [0.85, 10.17, 21.41], [2.55, 4.08, 21.41], [0.85, 2.09, 21.83], [0.85, 5.73, 22.65], [2.55, 1.38, 23.35], [2.55, 7.29, 23.06], [2.55, 10.97, 23.24], [0.85, 8.54, 23.73], [2.55, 3.53, 23.96], [0.85, 0.9, 24.68], [0.85, 4.67, 24.59], [0.85, 10.66, 24.73], [2.55, 6.2, 25.11], [2.55, 9.73, 26.1], [0.85, 7.77, 26.07], [2.56, 7.59, 49.45], [0.86, 6.6, 49.03], [0.85, 8.59, 47.44], [2.56, 7.62, 45.89], [0.85, 6.62, 45.43], [2.55, 7.62, 43.72], [0.85, 6.63, 43.26], [0.85, 8.61, 41.71], [2.55, 7.62, 40.16], [0.85, 6.63, 39.7], [2.55, 7.62, 37.99], [0.85, 6.63, 37.53], [0.85, 8.61, 35.98], [2.55, 7.62, 34.43], [0.85, 6.63, 33.97], [2.55, 7.65, 32.17], [0.85, 6.58, 31.79], [0.85, 8.95, 30.05], [2.55, 7.75, 28.6], [0.85, 6.67, 28.68], [0.86, 4.62, 49.45], [2.56, 3.62, 49.03], [2.56, 5.62, 47.44], [0.85, 4.65, 45.89], [2.55, 3.65, 45.43], [0.85, 4.65, 43.72], [2.55, 3.65, 43.26], [2.55, 5.64, 41.71], [0.85, 4.65, 40.16], [2.55, 3.65, 39.7], [0.85, 4.65, 37.99], [2.55, 3.65, 37.53], [2.55, 5.64, 35.98], [0.85, 4.65, 34.43], [2.55, 3.65, 33.97], [0.85, 4.62, 32.31], [2.55, 3.65, 31.83], [2.55, 5.5, 30.43], [0.85, 4.68, 28.77], [2.55, 3.72, 28.3], [2.56, 1.64, 49.45], [0.86, 0.65, 49.03], [0.85, 2.65, 47.44], [2.56, 1.67, 45.89], [0.85, 0.68, 45.43], [2.55, 1.68, 43.72], [0.85, 0.68, 43.26], [0.85, 2.66, 41.71], [2.55, 1.68, 40.16], [0.85, 0.68, 39.7], [2.55, 1.68, 37.99], [0.85, 0.68, 37.53], [0.85, 2.66, 35.98], [2.55, 1.68, 34.43], [0.85, 0.68, 33.97], [2.55, 1.67, 32.26], [0.85, 0.71, 31.8], [0.85, 2.64, 30.26], [2.55, 1.77, 28.65], [0.85, 0.81, 28.16], [0.86, 10.56, 49.45], [2.56, 9.57, 49.03], [2.56, 11.57, 47.44], [0.85, 10.59, 45.89], [2.55, 9.6, 45.43], [0.85, 10.59, 43.72], [2.55, 9.6, 43.26], [2.55, 11.58, 41.71], [0.85, 10.59, 40.16], [2.55, 9.6, 39.7], [0.85, 10.59, 37.99], [2.55, 9.6, 37.53], [2.55, 11.58, 35.98], [0.85, 10.59, 34.43], [2.55, 9.6, 33.97], [0.85, 10.62, 32.24], [2.55, 9.63, 31.77], [2.55, 11.64, 30.14], [0.85, 10.76, 28.61], [2.55, 9.87, 27.92]], "largest_force_eV_per_A": 0.033}, "notes_on_the_results": {"warnings": ["SrY₂O₄'s bare levels, and so the dipole, are those of its partly filled plane, and may be far from a real surface's. So may the line-up, where the crystals hardly bond."]}, "run_times": ["structure search with the learned potential PET-MAD and D3 (136 atoms): 236 s on 16 vCPUs (Intel Xeon).", "r²SCAN+rVV10 potentials and edges of a bulk crystal in our DFT code, 2 runs (5 to 28 atoms): 4 to 9 s each on 16 vCPUs (AMD EPYC).", "HSE06 band edges of a bulk crystal in our DFT code (28 atoms): 7 s on 60 vCPUs (AMD EPYC).", "HSE06 band edges of a bulk crystal in our DFT code (5 atoms): 6 s on 16 vCPUs (AMD EPYC).", "r²SCAN+rVV10 relaxation of a slab in our DFT code, 3 runs (56 to 136 atoms): 54 to 459 s each on 16 vCPUs (AMD EPYC, Intel Xeon).", "r²SCAN+rVV10 single point of a slab in our DFT code, 3 runs (56 to 136 atoms): 26 to 147 s each on 16 vCPUs (AMD EPYC, Intel Xeon)."]}